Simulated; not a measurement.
{"interface": "coincidence interface of NiAl(110) with two sheets of graphene", "series": ["Clean interfaces of NiAl(110) with liners and caps", "Clean interfaces of conductors with two sheets of graphene"], "method": "Plane-wave PAW r²SCAN+rVV10 in our DFT code, at 0 K, with a smooth cutoff centred on 480 eV. The cell is a superlattice of 188 atoms and 104 Å², with no vacuum. The wire, NiAl, has its own lattice, and its partner is strained to fit. The atoms and the period were relaxed with 3×2 k-points in the plane and 0.25 eV of Gaussian smearing. The works are from single points with 5×4 k-points and 0.2 eV, extrapolated to no smearing, each with a search for lower electronic states, magnetic ones included. The superlattice's k-points are staggered along z on purpose, for which our DFT code can warn of an asymmetric mesh. A parted cell has 13 Å of vacuum and a dipole correction, and was shaken and relaxed, with the atoms at the superlattice's second interface held. No reconstruction of a bare face was searched for. r²SCAN, rev-vdW-DF2 and RPBE+D4 are single points on those structures, scaled to their own volumes of NiAl.", "search": "The learned potentials PET-MAD-XS and PET-MAD proposed forms of a slab, in three independent searches. They made 74 relaxations and 160 short anneals, over translations of one crystal and over the number of NiAl formula units at the interface. DFT's low forms then had 4 anneals of 20 ps on another learned potential. The orientation and the partner's termination were chosen, and not searched. The interface was kept sharp, so mixing and reaction weren't tried. The wire's termination was chosen too, and it kept its formula, though a real interface may be richer in one of its elements. r²SCAN+rVV10 relaxed 5 of the forms. The lowest (on the finer mesh, where several were close), or a more symmetric one within 0.03 eV of it, was closed into the superlattice, whose second interface is as cut. That was relaxed again when shaken. Nothing there was over 0.05 eV lower.", "known_errors": "On the same structures of nine interfaces with small repeats and no magnetic metal, two of them with compound wires, VASP's r²SCAN (with rVV10 for one), on other k-points, gave works of separation within 0.05 J/m², and within 1.4%, of our DFT code's. In 12 interfaces with elemental wires that were drawn at random, and in five on SiO2, further anneals of twice the length, from another seed, found no form over 0.05 eV lower. No conductor's thickness was tested. A real liner is often amorphous, off its formula, oxidised or mixed with the wire, and a small cell has no widely spaced misfit dislocations.", "lab_check": "This sort missed its lab check, of works of adhesion. Differences between pairs were off by 1.35 J/m², or 143% of their measured size. Ours was the weakest of the one to three interfaces that we calculated for a pair. Those are at 0 K, and their bare faces can be far more reactive than real ones, while most measurements were made hot.", "doubts": ["Some of these results are doubtful; see the notes after them."], "works": {"about": "The work of adhesion parts the two materials, and leaves a perfect face of NiAl. It's also the work of separation. The last work parts the wire itself, and leaves its 18 nearest atoms in the cell on the partner, in the nearest minimum.", "work_of_adhesion_J_m2": {"r²SCAN+rVV10": 0.39, "r²SCAN": 0.08, "rev-vdW-DF2": 0.34, "RPBE+D4": 0.43}, "work_of_parting_within_the_wire_J_m2": {"r²SCAN+rVV10": 4.08, "r²SCAN": 3.67, "rev-vdW-DF2": 3.55, "RPBE+D4": 4.36}, "weaker_cut_by_the_works_of_separation_and_of_parting": {"between the materials": ["r²SCAN+rVV10", "r²SCAN", "rev-vdW-DF2", "RPBE+D4"]}}, "r²SCAN+rVV10": {"surface_cells_of_wire_and_partner": [9, 20], "angle_between_their_shortest_lattice_vectors_deg": 30.0, "wire_strain_percent": 0, "partner_principal_strains_percent": [0.8, -1.2], "wire_thickness_A": 13.7, "partner_thickness_A": 7.0, "wire_atoms_in_a_full_layer": 18, "wire_atoms_added_at_the_interface": 0, "wires_outer_layers": [{"atoms": 18, "spacing_from_the_partners_first_layer_A": 3.64}], "pairs_across_the_interface": {"Al-C": {"shortest_A": 3.58}, "Ni-C": {"shortest_A": 3.73}}, "layers": {"the wire's first layer": {"Al": {"atoms": 9, "bader_charge_e": 1.52, "range_of_heights_A": 0.01}, "Ni": {"atoms": 9, "bader_charge_e": -1.78, "range_of_heights_A": 0.0}}, "the partner's first layer": {"C": {"atoms": 40, "bader_charge_e": 0.0, "range_of_heights_A": 0.01}}, "the wire's middle": {"Al": {"atoms": 18, "bader_charge_e": 1.95}, "Ni": {"atoms": 18, "bader_charge_e": -1.93}}}, "work_functions_of_the_bare_faces_eV": {"wire": 4.91}, "with_more_or_fewer_of_the_wires_atoms": {"about": "These are on the relaxations' mesh, with atoms taken from or given to bulk NiAl. The search's slabs have only about 8 Å of the wire, with a free face, and could slide and rebuild.", "lowest_slab_found_by_atoms_added_eV": {"-2": 1.99, "0": 0.0, "+2": 1.87}}}, "structure": {"about": "The superlattice's repeat, relaxed in r²SCAN+rVV10, in Å. The interface is at z = 10.36, with the wire below it, and x is the wire's [001].", "cell": [[8.573, 0.0, 0.0], [0.0, 12.123, 0.0], [-4.121, 0.0, 20.717]], "atoms": ["Al 2.102 12.110 0.450", "Al 4.958 4.028 0.450", "Al 4.958 8.069 0.450", "Al 7.816 4.028 0.451", "Al 7.816 8.069 0.451", "Al 7.816 12.110 0.451", "Al 2.101 4.028 0.451", "Al 2.101 8.069 0.451", "Al 4.958 12.110 0.452", "Ni 6.388 6.049 0.476", "Ni 0.672 6.049 0.476", "Ni 3.529 6.049 0.476", "Ni 6.387 2.008 0.477", "Ni 6.387 10.090 0.477", "Ni 0.672 2.007 0.477", "Ni 0.672 10.090 0.477", "Ni 3.530 2.008 0.477", "Ni 3.530 10.090 0.477", "Ni 6.388 4.028 2.467", "Ni 6.388 8.069 2.467", "Ni 0.673 4.028 2.467", "Ni 0.673 8.069 2.467", "Ni 0.673 12.110 2.467", "Ni 3.531 4.028 2.467", "Ni 3.531 8.069 2.467", "Ni 6.388 12.110 2.468", "Ni 3.530 12.110 2.468", "Al 7.817 6.049 2.487", "Al 2.102 6.049 2.487", "Al 2.102 10.090 2.487", "Al 2.102 2.008 2.487", "Al 4.959 6.049 2.487", "Al 7.817 10.090 2.488", "Al 7.817 2.008 2.488", "Al 4.959 10.090 2.488", "Al 4.959 2.008 2.488", "Al 4.960 8.069 4.497", "Al 4.960 4.028 4.497", "Al -0.755 8.069 4.498", "Al -0.754 12.110 4.498", "Al -0.755 4.028 4.498", "Al 2.103 8.069 4.498", "Al 2.103 12.110 4.498", "Al 2.103 4.028 4.498", "Al 4.960 12.110 4.498", "Ni 6.389 6.049 4.517", "Ni 3.531 6.049 4.517", "Ni 6.389 10.090 4.518", "Ni 6.389 2.007 4.518", "Ni 0.674 6.049 4.518", "Ni 0.674 10.090 4.518", "Ni 0.674 2.008 4.518", "Ni 3.531 10.090 4.518", "Ni 3.531 2.008 4.518", "Ni 6.390 8.069 6.508", "Ni 6.390 4.028 6.508", "Ni 3.533 8.069 6.508", "Ni 3.533 4.028 6.508", "Ni 6.389 12.110 6.509", "Ni 0.674 8.069 6.509", "Ni 0.676 12.110 6.509", "Ni 0.674 4.028 6.509", "Ni 3.531 12.110 6.509", "Al -0.755 6.049 6.533", "Al 4.961 6.049 6.533", "Al -0.754 10.090 6.534", "Al -0.754 2.007 6.534", "Al 2.103 10.090 6.534", "Al 2.103 2.008 6.534", "Al 4.960 10.090 6.534", "Al 4.960 2.008 6.534", "Al 2.103 6.049 6.535", "Ni 6.389 6.049 8.446", "Ni 6.388 10.088 8.447", "Ni 6.388 2.009 8.447", "Ni 3.529 10.091 8.448", "Ni 3.529 2.007 8.448", "Ni 3.534 6.049 8.448", "Ni 0.676 10.090 8.449", "Ni 0.676 2.007 8.449", "Ni 0.670 6.049 8.449", "Al 2.102 4.030 8.624", "Al 2.102 8.068 8.624", "Al -0.757 12.110 8.625", "Al 4.961 12.110 8.626", "Al -0.756 4.027 8.628", "Al -0.756 8.071 8.628", "Al 4.960 4.027 8.628", "Al 4.960 8.070 8.628", "Al 2.102 12.110 8.630", "C 0.532 6.049 12.175", "C 1.250 4.837 12.176", "C 2.676 4.837 12.176", "C 1.250 7.261 12.176", "C 2.676 7.261 12.176", "C 3.394 6.049 12.176", "C -0.893 3.624 12.177", "C -0.893 8.474 12.177", "C 0.533 3.624 12.178", "C 0.533 8.474 12.178", "C 4.819 3.624 12.178", "C 4.819 8.474 12.178", "C 2.676 12.110 12.179", "C 3.393 3.624 12.179", "C 3.393 8.474 12.179", "C 5.537 4.837 12.179", "C -1.610 4.837 12.179", "C 5.537 7.261 12.179", "C -1.610 7.261 12.179", "C -0.892 6.049 12.180", "C 1.251 2.412 12.180", "C 1.251 9.686 12.180", "C 1.250 12.110 12.180", "C 4.819 6.049 12.180", "C 0.533 1.200 12.181", "C 0.533 10.898 12.181", "C 2.676 2.412 12.181", "C 2.676 9.686 12.181", "C 3.394 1.200 12.181", "C 3.394 10.898 12.181", "C -1.611 2.411 12.181", "C -1.611 9.686 12.181", "C 5.537 2.411 12.182", "C 5.537 9.686 12.182", "C -0.893 1.200 12.183", "C -0.893 10.898 12.183", "C 4.819 1.200 12.183", "C 4.819 10.898 12.183", "C 5.537 12.110 12.183", "C -1.610 12.110 12.184", "C 2.044 6.049 15.517", "C 3.470 3.624 15.517", "C 4.188 4.836 15.517", "C 4.188 7.262 15.517", "C 3.470 8.473 15.517", "C 1.327 4.836 15.518", "C 1.327 7.261 15.518", "C 3.470 6.049 15.518", "C -2.242 3.624 15.518", "C -2.959 4.836 15.518", "C -2.959 7.262 15.518", "C -2.242 8.473 15.518", "C -0.816 6.049 15.519", "C -0.098 4.836 15.520", "C -0.098 7.261 15.520", "C 2.045 3.624 15.520", "C 2.045 8.473 15.520", "C 4.187 2.412 15.520", "C 4.187 9.686 15.520", "C 4.188 12.110 15.520", "C -2.959 2.412 15.520", "C -2.959 9.685 15.520", "C -0.817 3.624 15.521", "C -0.817 8.473 15.521", "C 2.044 10.899 15.521", "C 1.327 12.110 15.521", "C 2.044 1.199 15.521", "C 3.470 1.199 15.521", "C 3.470 10.899 15.521", "C -2.242 6.049 15.521", "C -2.960 12.110 15.522", "C -0.816 1.199 15.523", "C -0.099 2.412 15.523", "C -0.099 9.686 15.523", "C -0.816 10.898 15.523", "C -0.098 12.110 15.523", "C 1.327 2.412 15.523", "C 1.327 9.686 15.523", "C -2.242 10.898 15.523", "C -2.242 1.199 15.523", "Al 3.695 6.049 19.073", "Al -2.019 6.049 19.073", "Al 3.696 2.007 19.075", "Al 3.696 10.090 19.075", "Al 0.838 2.009 19.075", "Al 0.838 10.088 19.075", "Al -2.020 2.006 19.077", "Al -2.020 10.091 19.077", "Al 0.839 6.049 19.079", "Ni -0.593 4.028 19.253", "Ni -0.593 8.070 19.253", "Ni 2.267 4.027 19.254", "Ni 2.267 8.070 19.254", "Ni -0.588 12.110 19.254", "Ni 2.263 12.110 19.255", "Ni -3.450 12.110 19.255", "Ni -3.449 4.030 19.255", "Ni -3.449 8.068 19.255"]}, "notes_on_the_results": {"doubts": ["For the cell that is parted in the wire our DFT code warned of dispersion_reference_change (in RPBE+D4)."]}, "run_times": ["search for the interface's forms with the learned potentials PET-MAD-XS and PET-MAD, 3 runs (152 atoms): 1,445 to 1,705 s each on 16 vCPUs (AMD EPYC).", "r²SCAN+rVV10 relaxation of a bulk crystal, in our DFT code, 2 runs (2 to 4 atoms): 8 to 10 s each on 8 vCPUs (AMD EPYC).", "r²SCAN+rVV10 relaxation, in our DFT code, 4 runs (150 to 154 atoms): 126 to 165 s each on 16 vCPUs (AMD EPYC).", "anneals by molecular dynamics, and relaxations with a learned potential, and not DFT (152 atoms): 390 s on one shared H100.", "r²SCAN+rVV10 relaxation, in our DFT code, 5 runs (152 to 188 atoms): 9 to 36 s each on one H200.", "r²SCAN+rVV10 single point, in our DFT code, 4 runs (152 to 188 atoms): 9 to 59 s each on one H200.", "search for the second interface's translation with the learned potential PET-MAD (188 atoms): 265 s on 8 vCPUs (AMD EPYC).", "r²SCAN+rVV10 relaxation, in our DFT code (188 atoms): 17 s on one H100.", "r²SCAN+rVV10 single point, in our DFT code (188 atoms): 40 s on one H100.", "r²SCAN relaxation of a bulk crystal, in our DFT code (2 atoms): 6 s on 8 vCPUs (AMD EPYC).", "r²SCAN single point, in our DFT code, 2 runs (188 atoms): 37 to 55 s each on one H200.", "rev-vdW-DF2 relaxation of a bulk crystal, in our DFT code (2 atoms): 11 s on 8 vCPUs (AMD EPYC).", "rev-vdW-DF2 single point, in our DFT code, 2 runs (188 atoms): 21 to 31 s each on one H200.", "RPBE+D4 relaxation of a bulk crystal, in our DFT code (2 atoms): 8 s on 8 vCPUs (AMD EPYC).", "RPBE+D4 single point, in our DFT code (188 atoms): 23 s on one H100.", "rev-vdW-DF2 single point, in our DFT code (188 atoms): 30 s on one H100.", "RPBE+D4 single point, in our DFT code, 2 runs (188 atoms): 26 to 36 s each on one H200.", "r²SCAN single point, in our DFT code (188 atoms): 66 s on one H100."]}